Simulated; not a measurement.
{"series": "Selective deposition: MoO₂(acac)₂ [bis(acetylacetonato)dioxomolybdenum] on a layer of each inhibitor on bare W(110)", "what_changes": "the inhibitor", "about": "These values are gathered from the members' own records, and the series may have further members that aren't given here. A pair of members is compared in the methods that have both. The methods disagree on it if two put it in opposite orders, each by more than any stated margin, and it's otherwise too close to tell if one is within that margin. Signs are counted likewise. A percentage is null where the mean size is within the margin. Agreement between methods doesn't show that they're right.", "quantities": [{"quantity": "the whole precursor's adsorption energy on the full layer, in eV", "methods_and_checks": ["Plane-wave PAW DFT on slabs in the DFT code. Learned potentials proposed the structures, r²SCAN+rVV10 converged them, and any other method is a single point on those. Energies have no zero-point terms. Each member has the fastest of its searched reactions, by transition-state theory at 250 °C and 10 Pa, so the sort can change along the series. A product can fall back until its by-product leaves, or until a further step uses it up, which is assumed to take a second. An H atom that splits off an arriving molecule on a metal is assumed not to return. The layer is one packing in a small periodic cell, on an ideal slab, and a missing molecule repeats in every cell. A real layer has a range of gaps, and boundaries and dirt, and can spread aside to make room. A co-reactant can also change it, as by hydrolysing a silane's remaining ligands. So these numbers don't say whether a real film grows. No barrier in a layer has been checked against a measurement. Forty cases on layers were searched again, from another seed and with twice the effort. In r²SCAN+rVV10, 76 bound states moved by 0.06 eV on average (5% of the binding), and three were lower by 0.2 to 0.9 eV. 126 reactions' tops moved by 0.15 eV (13% of their mean distance from the gas's level): 12 were lower by 0.2 to 1.3 eV, and 14 higher by 0.2 to 1.0. So the fastest rate at 250 °C moved over a hundredfold on 17 of 75 faces. Both searches share their potentials and their rules for sites, and can miss the same path. These are calculated steps on ideal slabs, and no forecast of whether or where a film grows, even where the methods agree. A rule that we built on such steps called 22 of 50 published cases of selective deposition rightly (44%), where always saying “no selectivity” gets 25."], "members": [{"member": "BuSH [butanethiol]", "r²SCAN+rVV10": -0.7, "rev-vdW-DF2": -0.6, "optB88-vdW": -0.89}, {"member": "Hacac [acetylacetone (enol)]", "r²SCAN+rVV10": -0.92, "rev-vdW-DF2": -0.75, "optB88-vdW": -1.07}, {"member": "SiMe₂(NMe₂)₂ [bis(dimethylamino)dimethylsilane]", "r²SCAN+rVV10": -2.66, "rev-vdW-DF2": -1.87, "optB88-vdW": -2.13}, {"member": "SiMe₃(NMe₂) [(dimethylamino)trimethylsilane]", "r²SCAN+rVV10": -2.66, "rev-vdW-DF2": -2.08, "optB88-vdW": -2.48}, {"member": "aniline", "r²SCAN+rVV10": -3.11, "rev-vdW-DF2": -2.28, "optB88-vdW": -2.66}]}, {"quantity": "the energy of the fastest reaction's top on the full layer, from the reactants, in eV", "methods_and_checks": ["Plane-wave PAW DFT on slabs in the DFT code. Learned potentials proposed the structures, r²SCAN+rVV10 converged them, and any other method is a single point on those. Energies have no zero-point terms. Each member has the fastest of its searched reactions, by transition-state theory at 250 °C and 10 Pa, so the sort can change along the series. A product can fall back until its by-product leaves, or until a further step uses it up, which is assumed to take a second. An H atom that splits off an arriving molecule on a metal is assumed not to return. The layer is one packing in a small periodic cell, on an ideal slab, and a missing molecule repeats in every cell. A real layer has a range of gaps, and boundaries and dirt, and can spread aside to make room. A co-reactant can also change it, as by hydrolysing a silane's remaining ligands. So these numbers don't say whether a real film grows. No barrier in a layer has been checked against a measurement. Forty cases on layers were searched again, from another seed and with twice the effort. In r²SCAN+rVV10, 76 bound states moved by 0.06 eV on average (5% of the binding), and three were lower by 0.2 to 0.9 eV. 126 reactions' tops moved by 0.15 eV (13% of their mean distance from the gas's level): 12 were lower by 0.2 to 1.3 eV, and 14 higher by 0.2 to 1.0. So the fastest rate at 250 °C moved over a hundredfold on 17 of 75 faces. Both searches share their potentials and their rules for sites, and can miss the same path. These are calculated steps on ideal slabs, and no forecast of whether or where a film grows, even where the methods agree. A rule that we built on such steps called 22 of 50 published cases of selective deposition rightly (44%), where always saying “no selectivity” gets 25."], "members": [{"member": "BuSH [butanethiol]", "note": "MoO₂(acac)₂ → MoO(acac)₂* + O*. Its top is a constrained structure, and no saddle.", "r²SCAN+rVV10": 5.29, "rev-vdW-DF2": 5.66, "optB88-vdW": 5.02}, {"member": "Hacac [acetylacetone (enol)]", "note": "MoO₂(acac)₂ → MoO(acac)₂* + O*. Its top is a constrained structure, and no saddle. Somewhere on its path inhibitors have moved across the face, with no barrier calculated for that. Somewhere on its path other bonds changed too, or an inhibitor was pushed up.", "r²SCAN+rVV10": -0.06, "rev-vdW-DF2": 0.2, "optB88-vdW": -0.1}, {"member": "SiMe₂(NMe₂)₂ [bis(dimethylamino)dimethylsilane]", "note": "MoO₂(acac)₂ → MoO(acac)₂* + O*. The single point of the reaction's top lies 0.17 eV below the run that made its structure, so the two are probably in different electronic states. Somewhere on its path inhibitors have moved across the face, with no barrier calculated for that.", "r²SCAN+rVV10": -2.47, "rev-vdW-DF2": -1.67, "optB88-vdW": -1.94}, {"member": "SiMe₃(NMe₂) [(dimethylamino)trimethylsilane]", "note": "MoO₂(acac)₂ → MoO(acac)₂* + O*. Somewhere on its path inhibitors have moved across the face, with no barrier calculated for that.", "r²SCAN+rVV10": -2.07, "rev-vdW-DF2": -1.32, "optB88-vdW": -1.62}, {"member": "aniline", "note": "MoO₂(acac)₂ → MoO(acac)₂* + O*. Its top is a constrained structure, and no saddle.", "rev-vdW-DF2": -1.73, "optB88-vdW": -2.13}]}, {"quantity": "the whole precursor's adsorption energy on the layer with one molecule missing, in eV", "methods_and_checks": ["Plane-wave PAW DFT on slabs in the DFT code. Learned potentials proposed the structures, r²SCAN+rVV10 converged them, and any other method is a single point on those. Energies have no zero-point terms. Each member has the fastest of its searched reactions, by transition-state theory at 250 °C and 10 Pa, so the sort can change along the series. A product can fall back until its by-product leaves, or until a further step uses it up, which is assumed to take a second. An H atom that splits off an arriving molecule on a metal is assumed not to return. The layer is one packing in a small periodic cell, on an ideal slab, and a missing molecule repeats in every cell. A real layer has a range of gaps, and boundaries and dirt, and can spread aside to make room. A co-reactant can also change it, as by hydrolysing a silane's remaining ligands. So these numbers don't say whether a real film grows. No barrier in a layer has been checked against a measurement. Forty cases on layers were searched again, from another seed and with twice the effort. In r²SCAN+rVV10, 76 bound states moved by 0.06 eV on average (5% of the binding), and three were lower by 0.2 to 0.9 eV. 126 reactions' tops moved by 0.15 eV (13% of their mean distance from the gas's level): 12 were lower by 0.2 to 1.3 eV, and 14 higher by 0.2 to 1.0. So the fastest rate at 250 °C moved over a hundredfold on 17 of 75 faces. Both searches share their potentials and their rules for sites, and can miss the same path. These are calculated steps on ideal slabs, and no forecast of whether or where a film grows, even where the methods agree. A rule that we built on such steps called 22 of 50 published cases of selective deposition rightly (44%), where always saying “no selectivity” gets 25."], "members": [{"member": "BuSH [butanethiol]", "r²SCAN+rVV10": -0.92, "rev-vdW-DF2": -0.8, "optB88-vdW": -1.14}, {"member": "Hacac [acetylacetone (enol)]", "r²SCAN+rVV10": -4.82, "rev-vdW-DF2": -4.11, "optB88-vdW": -4.25}, {"member": "SiMe₂(NMe₂)₂ [bis(dimethylamino)dimethylsilane]", "r²SCAN+rVV10": -6.12, "rev-vdW-DF2": -5.27, "optB88-vdW": -5.3}, {"member": "SiMe₃(NMe₂) [(dimethylamino)trimethylsilane]", "r²SCAN+rVV10": -5.6, "rev-vdW-DF2": -4.56, "optB88-vdW": -4.69}, {"member": "aniline", "r²SCAN+rVV10": -4.92, "rev-vdW-DF2": -4.32, "optB88-vdW": -4.53}]}, {"quantity": "the energy of the fastest reaction's top on the layer with one molecule missing, from the reactants, in eV", "methods_and_checks": ["Plane-wave PAW DFT on slabs in the DFT code. Learned potentials proposed the structures, r²SCAN+rVV10 converged them, and any other method is a single point on those. Energies have no zero-point terms. Each member has the fastest of its searched reactions, by transition-state theory at 250 °C and 10 Pa, so the sort can change along the series. A product can fall back until its by-product leaves, or until a further step uses it up, which is assumed to take a second. An H atom that splits off an arriving molecule on a metal is assumed not to return. The layer is one packing in a small periodic cell, on an ideal slab, and a missing molecule repeats in every cell. A real layer has a range of gaps, and boundaries and dirt, and can spread aside to make room. A co-reactant can also change it, as by hydrolysing a silane's remaining ligands. So these numbers don't say whether a real film grows. No barrier in a layer has been checked against a measurement. Forty cases on layers were searched again, from another seed and with twice the effort. In r²SCAN+rVV10, 76 bound states moved by 0.06 eV on average (5% of the binding), and three were lower by 0.2 to 0.9 eV. 126 reactions' tops moved by 0.15 eV (13% of their mean distance from the gas's level): 12 were lower by 0.2 to 1.3 eV, and 14 higher by 0.2 to 1.0. So the fastest rate at 250 °C moved over a hundredfold on 17 of 75 faces. Both searches share their potentials and their rules for sites, and can miss the same path. These are calculated steps on ideal slabs, and no forecast of whether or where a film grows, even where the methods agree. A rule that we built on such steps called 22 of 50 published cases of selective deposition rightly (44%), where always saying “no selectivity” gets 25."], "members": [{"member": "BuSH [butanethiol]", "note": "MoO₂(acac)₂ → C₁₀H₁₃MoO₆* + H*, by C–H scission.", "r²SCAN+rVV10": 0.69, "rev-vdW-DF2": 0.79}, {"member": "Hacac [acetylacetone (enol)]", "note": "MoO₂(acac)₂ → C₁₀H₁₃MoO₆* + H*, by C–H scission.", "r²SCAN+rVV10": -4.38, "rev-vdW-DF2": -3.61, "optB88-vdW": -3.77}, {"member": "SiMe₂(NMe₂)₂ [bis(dimethylamino)dimethylsilane]", "note": "MoO₂(acac)₂ → C₁₀H₁₃MoO₆* + H*, by C–H scission.", "r²SCAN+rVV10": -5.64, "rev-vdW-DF2": -4.84, "optB88-vdW": -4.87}, {"member": "SiMe₃(NMe₂) [(dimethylamino)trimethylsilane]", "note": "MoO₂(acac)₂ → C₁₀H₁₃MoO₆* + H*, by C–H scission.", "r²SCAN+rVV10": -5.33, "rev-vdW-DF2": -4.31, "optB88-vdW": -4.39}, {"member": "aniline", "note": "MoO₂(acac)₂ → C₁₀H₁₃MoO₆* + H*, by C–H scission.", "r²SCAN+rVV10": -4.11, "rev-vdW-DF2": -3.4, "optB88-vdW": -3.5}]}]}